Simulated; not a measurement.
{"formula": "CrSe3", "space_group": "P2_1/c", "property": "Bader charges", "method": {"name": "r²SCAN+rVV10, with Bader's analysis of the density", "program": "our DFT code", "known_error": "In our tests on over 100 crystals, our DFT code's and VASP's mean charges of an element differed by 0.01 e in the median, and by about 0.3 e at most, in perchlorates, where our DFT code's match a calculation with all the electrons."}, "notes": ["Sites are numbered by element in the order of the structure's list, and are given only where an element's atoms differ by 0.05 e or more.", "A Bader charge is not an oxidation state: in a salt it's usually smaller, and in an alloy it also counts how the atoms share the space.", "Our own script averages the atoms' charges, and gives any maximum of the density on a bond between two like atoms of a non-metal or metalloid to those atoms.", "The remaining notes are on the crystal's structure and ground state.", "Without a U, the gap in r²SCAN+rVV10 of a compound with moments on an open d shell can be several times too narrow.", "r²SCAN+rVV10 can choose the wrong magnetic order, or give one to a crystal that really has none."], "caution": "The crystal's structure or ground state is in some doubt; see the notes after the results.", "structure": {"cell": {"a": 7.387, "b": 10.337, "c": 10.54, "beta": 117.99}, "sites": [["Cr", "4e", 0.0012, 0.0002, 0.1721], ["Cr", "4e", 0.0119, 0.2224, 0.5039], ["Se", "4e", 0.2265, 0.5901, 0.574], ["Se", "4e", 0.2149, 0.6121, 0.2333], ["Se", "4e", 0.2166, 0.6123, 0.909], ["Se", "4e", 0.2584, 0.1786, 0.927], ["Se", "4e", 0.2584, 0.1807, 0.2442], ["Se", "4e", 0.2874, 0.0458, 0.5948]], "relaxed_in": "r²SCAN+rVV10", "starting_structure": "a guess, made by putting other elements into another crystal's structure, and relaxing or resizing it with learned potentials"}, "values": {"mean_charges_e": {"Cr": 1.22, "Se": -0.41}, "charges_of_unlike_sites_e": {"Se1": -0.76, "Se2": -0.4, "Se3": -0.41, "Se4": -0.41, "Se5": -0.43, "Se6": -0.03}, "mean_basin_volumes_Å3": {"Cr": 10.5, "Se": 26.1}}, "ground_state": {"method": "r²SCAN+rVV10", "program": "our DFT code", "energy_above_hull_meV_per_atom": 4, "magnetic_order": "antiferromagnetic"}, "notes_on_the_results": {"notes": ["The remaining notes are on the crystal's structure and ground state.", "Against the structure on which the magnetic orders were first compared, the lowest one's relaxation strains the crystal by up to 2.3% and shifts atoms by up to 0.10 Å."]}, "run_times": {"this_property": ["Our DFT code, r²SCAN+rVV10 single point with Bader charges (32 atoms, 60 k-points, spin-polarised): 5.8 min on 16 vCPUs (Intel Xeon)."]}}